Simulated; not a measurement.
{"property": "local vibrational modes of a defect", "host": "monoclinic ZrO₂", "formula": "ZrO2", "defect": "C on a site of O paired with Cl on a site of O", "symbol": "C_O–Cl_O", "charge": "+3", "space_group_of_the_host": "P2_1/c", "series": ["Local modes of C on a site of O paired with another defect, in monoclinic ZrO₂", "Local modes of C_O–Cl_O in monoclinic ZrO₂, by charge", "Local modes of C_O–Cl_O(+3) across hosts"], "method": "Every value is calculated by DFT, and not measured, in the plane-wave PAW program VASP 6.6.1, and is in the meta-GGA r²SCAN unless it's under another method's name. The cell has 72 sites, on the lattice of r²SCAN in our DFT code, with one mean-value k-point, a cutoff of 500 eV and the PAW files C_GW_new, Cl_GW, O_GW_new and Zr_sv_GW. Its charge has a uniform background, and its forces no correction for that. Each run began with a rough one in PBEsol, from neutral atoms, whose mismatch in charge can set off a BRMIX warning there. The form and spin that it starts from were the lowest at this charge in HSE06, in a search of many sites, shapes and spins in our DFT code, on an earlier build, in which this charge is stable for some Fermi levels. That leaves out states whose carrier spreads into the host's bands. Such a search misses a lower form in about 4% of cases. r²SCAN relaxed that start, and moved the light atom (C#1) by ±0.02 Å along three axes. The other force constants began as the perfect supercell's in r²SCAN, with guessed springs for new bonds. Those that a local mode needs were then calculated, by further moves along it, until at least 95% of it lay along calculated moves. That analysis is by our own code. To compare methods, the screened hybrid HSE06 and the GGAs PBEsol and RPBE were each set to relax the defect in that cell, and to move it there along the highest of those modes, up to three (only the highest of a degenerate set), allowing for a small change in their shape. All keep that one lattice. Each method's own would change its values. There is no dispersion term, spin–orbit coupling, temperature or zero-point expansion of the lattice.", "lab_check": "For modes of heavier atoms, r²SCAN passed a check against 45 measured lines in semiconductors, with none in an oxide. It found no mode for one. Its harmonic values of the rest were 2.0% off on average and 9% at worst, and its changes between defects in one host were 8% off, with the right sign in 269 of the 270 that were over 3%. HSE06 was about 2% off, and PBEsol and RPBE 3 to 4% too low. Over both H and heavier atoms, 45 isotope shifts were 4.6% off. Most of the measured lines were read in abstracts, reviews and tables, and no mode in a gap of the host's bands was among them.", "known_error": "In 95 defects in oxides, nitrides and other crystals with wide gaps, a cell of about twice this size changed local modes by 0.5% on average and 2.6% at most, but for one that relaxed otherwise. A 2×2×2 k-mesh changed those of about 120 defects by 0.2% on average and 3% at most. Harder PAW files at 950 eV changed 115 defects' modes by 0.5% on average and 7% at most. Moving every atom changed three defects' by at most 0.2%. A mode near a band's edge can count as local in one cell and not in another, and one can be missed if it's weakly localised, above all in a gap, or if it lies mostly on a displaced neighbour. Under 1,000 cm⁻¹ HSE06's values, which come from its forces, are now and then rough. ", "definitions": "A local mode here lies outside the perfect crystal's phonon bands (over 1% above their top, or in a gap and 2.5% clear of them), and has at least 30% of its kinetic energy on the light atoms and their neighbours. The defect's other atoms may have modes of their own, which are given apart, and only where they were calculated and lie over 2% above the bands. The point group is that of the atoms within about 3 Å of the defect, to 0.05 Å. Modes that it makes degenerate are given as one, at their mean, since the cell's shape and its k-points can split them, and can lower the point group too. Wavenumbers are harmonic unless they're called anharmonic, and are for each element's commonest isotope. Whether a mode shows in infrared absorption or Raman scattering isn't calculated. A light atom's force constants and own wavenumbers are with every other atom held, along its three principal axes, and aren't lines of a spectrum. Its quartiles are those of the wavenumbers among which its kinetic energy along that axis is shared once all atoms move. Inside the host's bands these are rough, since they rest mostly on the perfect crystal's force constants, and are no sharp lines. A small v is a vacancy.", "notes": ["In its shape's description a list of an atom's neighbours stops at twelve, so more can lie within its range of lengths."], "structure_in_r²SCAN": {"shape": "One Cl lies 0.92 Å from a 3-fold site of O, with 4 Zr at 2.45 to 2.92 Å and 8 O at 2.72 to 3.09 Å. One C lies between the sites, with 2 O at 1.44 to 1.53 Å and 5 Zr at 2.44 to 2.82 Å. A 3-fold site of O is empty, 2.20 Å from the Cl and 1.33 Å from the C. Those two atoms are 3.43 Å apart.", "point_group": "C1", "atoms_Å": {"C#1": "0.000 0.000 0.000", "O#2": "0.879 -0.962 0.620", "O#3": "-0.841 -0.939 -0.858", "Zr#4": "-0.029 0.389 -2.412", "Zr#5": "-0.806 2.409 0.396", "Zr#6": "2.583 0.019 -0.154", "Zr#7": "-2.708 -0.082 0.004", "Zr#8": "-0.536 -2.735 0.418", "Cl#9": "1.498 3.088 -0.075"}, "largest_force_left_eV/Å": 0.009}, "electrons_in_r²SCAN": {"net_spin_μB": 0, "least_gap_within_one_spin_at_the_k_point_eV": 2.34, "energies_of_other_net_spins_above_it_unrelaxed_eV": {"2 μB": 2.26}}, "top_of_the_host's_phonon_bands_in_r²SCAN": "806 cm⁻¹, from the force constants of a perfect cell of 144 sites. Those lack the long-range field of the longest longitudinal optical waves, which may lie higher, or in a gap. Without that field a gap among the optical bands can also close, and a mode in it then isn't listed.", "local_modes": [{"r²SCAN_wavenumber_cm⁻¹": 887, "degeneracy": 1, "lies": "10% above the host's phonon bands", "motion": "It mainly stretches O#2–C#1.", "shares_of_its_kinetic_energy": {"C#1": 0.65, "O#2": 0.27, "O#3": 0.04}, "moves_for_a_longest_of_1": {"C#1": "-0.36 0.90 -0.25", "O#2": "0.20 -0.46 0.25", "O#3": "-0.01 -0.23 -0.01"}, "changes_of_bonds_with_those_moves": {"C#1–O#2": 1.46, "C#1–O#3": 0.36, "C#1–Zr#4": -0.4, "C#1–Zr#5": -0.93, "C#1–Zr#6": 0.36, "C#1–Zr#7": -0.34, "C#1–Zr#8": 0.85}, "isotopes_in_r²SCAN": [{"change": "¹³C in place of ¹²C at C#1", "wavenumber_cm⁻¹": 865, "shift_cm⁻¹": -22.1}, {"change": "¹⁸O in place of ¹⁶O at O#2", "wavenumber_cm⁻¹": 874, "shift_cm⁻¹": -13.0}], "by_method_cm⁻¹": {"r²SCAN": 887, "HSE06": 944, "PBEsol": 915, "RPBE": 874}, "methods'_range_as_%_of_their_mean": 7.6}], "light_atoms_in_r²SCAN": [{"atom": "C#1", "neighbours_Å": {"O#2": 1.443, "O#3": 1.525, "Zr#4": 2.443, "Zr#5": 2.571, "Zr#6": 2.587, "Zr#7": 2.709, "Zr#8": 2.818}, "principal_axes": [{"axis": "-0.33 0.92 -0.19", "force_constant_eV/Å²": 25.2, "own_wavenumber_cm⁻¹": 756, "quartiles_cm⁻¹": [500, 890, 890]}, {"axis": "0.80 0.16 -0.58", "force_constant_eV/Å²": 14.8, "own_wavenumber_cm⁻¹": 578, "quartiles_cm⁻¹": [530, 620, 630]}, {"axis": "0.50 0.34 0.79", "force_constant_eV/Å²": 13.6, "own_wavenumber_cm⁻¹": 556, "quartiles_cm⁻¹": [390, 530, 680]}]}], "bonds_by_method_Å": {"C#1–O#2": {"r²SCAN": 1.443, "HSE06": 1.431, "PBEsol": 1.428, "RPBE": 1.448}}, "host_crystal": {"primitive_cell_Å": ["5.1534 0.0000 -0.0098", "0.0000 5.2249 0.0000", "-0.8617 0.0000 5.2606"], "supercell_matrices": {"72 sites": [[-1, 1, 1], [-1, -1, 1], [1, 0, 2]]}}, "run_times": ["r²SCAN relaxation, force constants and local modes, in VASP, in the small cell (72 atoms): 1,634 s on 16 vCPUs (AMD EPYC).", "HSE06 relaxation and displacements, in VASP, in the small cell (72 atoms): 2,899 s on 32 vCPUs (Intel Xeon).", "PBEsol relaxation and displacements, in VASP, in the small cell (72 atoms): 803 s on 16 vCPUs (AMD EPYC).", "RPBE relaxation and displacements, in VASP, in the small cell (72 atoms): 740 s on 16 vCPUs (AMD EPYC).", "r²SCAN single point at another spin, in VASP, in the small cell (72 atoms): 418 s on 16 vCPUs (Intel Xeon)."]}